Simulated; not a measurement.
{"property": "binding of a point defect to a dislocation", "host": "Rh", "host_structure": "fcc", "dislocation": "1/2⟨110⟩ edge dislocation", "burgers_vector": "1/2⟨110⟩, 2.67 Å long", "line": "⟨112⟩", "glide_plane": "{111}", "defect": "interstitial F", "series": ["Interstitials at the 1/2⟨110⟩ edge dislocation in Rh, by defect", "Interstitial F at the dislocations of Rh, by dislocation", "Interstitial F at the 1/2⟨110⟩ edge dislocation in fcc elements, by host"], "definition": "The defect's energy in the perfect crystal less that at its best place found at the core, each over the same cell without it, so that a positive value means attraction. The defect is defined by the atoms added and removed, and may take any shape.", "cell": "A periodic cell of 744 atoms, 9.3 Å long along the line, has two straight dislocations of opposite sign. Each lies 24 Å from the nearest other, and the cell was strained to cancel its mean normal stresses across the line, which leaves shear stresses of up to 1.4 GPa. Like dislocations repeat every 42 Å on a glide plane, which makes a split or spread core narrower than a lone one. One dislocation takes the defect.", "method": "Plane-wave PAW DFT in our DFT code, at 0 K, with no vibrations or spin–orbit coupling. Every run has a cutoff of 330 eV (the middle of its fade, and below the program's default for many elements), with our DFT code's larger frozen core for Rh, and Gaussian smearing of 0.25 eV. PBEsol relaxed the structures, at its own lattice. The values in r²SCAN and RPBE are single points on those, scaled to each one's own volume. Each supercell's energy follows our DFT code's search for lower electronic states, magnetic ones included. The reference is a perfect supercell of 288 atoms with the same length along the line. Forces are under 0.02 eV/Å, with the atoms over 11 Å across the line from the defect held, on a 1×1×2 k-mesh that is shifted by a quarter step. Half-shifted meshes of 2×3×7 and 3×3×7 in the two cells, run from the same moments with no new search, change PBEsol's binding by +0.03 eV, which is added to each method's value. They also decide between places within 0.08 eV.", "search": "At the core the learned potential PET-MAD made 72 relaxations, from unlike hollows and other places and from random leaps. DFT relaxed 4 structures: the lowest of those. The perfect crystal was searched likewise, with 2 in DFT.", "known_errors": "This kind of calculation narrowly missed its check against measurements. r²SCAN gave 9 of 13 bindings within a factor of 1.5 (median error 18%), while H in Al, N in Fe, O in Ta and Ag in Al were 36 to 70% too weak. Differences between like cases had 13 of 16 signs right, but a median error of 53%, where 50% was allowed. That covers only the hosts Al, Fe, Ni, Cu, Ag, Ta and W. In a test with embedded-atom potentials, this cell bound a vacancy 16% more strongly in Al and 26% more strongly in Cu than a cell over twice as wide. In 5 DFT repeats, a line at least half as long again changed the binding by 0.015 eV (3%) on average. In 11 random cases, a search twice as wide and from another seed changed none by over 0.03 eV (3%). On nine bindings in Al, Cu, Mo and W, eight of them in smaller cells, r²SCAN in VASP differed by 0.012 eV (2%) on average, and by at most 0.035 eV (9%). On 27 in Al, Nb and Ta it differed by 0.029 eV (4%) on average, and most for Fe, whose moments differed too: by 0.12 eV (14%) in Ta, and by 0.23 eV in Nb, where our DFT code found no binding. In 58 tests of r²SCAN, PBEsol and RPBE on small cells, these settings gave forces within 0.5% of those at 600 eV with the default cores.", "binding_energy_eV": {"PBEsol": 2.37, "r²SCAN": 2.28, "RPBE": 2.17}, "agreement": "All find attraction. They span 0.20 eV, or 9% of their mean size.", "by_place": {"about": "PBEsol's binding at each unlike place that it relaxed, on the relaxations' mesh, plus the finer meshes' change of the best place's binding. So the other rows can be 0.1 eV off.", "columns": ["x from the core's middle (Å)", "y", "the clean site's volume (% over the crystal's)", "nearest atoms", "binding (eV)"], "rows": [[-3.1, 1.5, 4.8, "4 Rh at 2.01–2.24 Å", 2.37], [-4.0, 1.1, 3.6, "4 Rh at 2.01–2.32 Å", 2.11]]}, "structures_in_PBEsol": {"about": "Of the main states. Atoms are given in Å from the guest, with z along the line, and at the core y normal to {111}. The crystal's nearest neighbours are 2.67 Å apart. An interstitial's clean site is the six nearest atoms of the clean cell. A Löwdin charge depends on its basis, and suits only a comparison of the two places.", "clean_core": {"atoms_unlike_the_crystal's_by_common_neighbour_analysis_in_4.63_ang_of_line": {"hcp": 10, "other": 8}}, "at_the_core": {"ang_from_the_core's_middle": 3.4, "side": "away from the extra half-plane (stretched)", "clean_site's_Voronoi_volume_percent_over_the_crystal's": 4.8, "nearest_atoms": "4 Rh at 2.01–2.24 Å", "host_atoms_that_moved_over_0.3_bonds": 0, "Lowdin_charge_e": -0.46, "moment_added_to_the_cell_muB": 0.0, "atoms": ["F 0.00 0.00 0.00", "Rh -1.67 -0.27 -1.07", "Rh 0.52 2.08 -0.04", "Rh 0.60 -0.26 2.05", "Rh 2.14 -0.19 -0.63", "Rh 0.70 -2.47 0.49", "Rh 0.34 -0.21 -2.99", "Rh -1.84 -2.39 0.51", "Rh -2.77 -0.11 1.39", "Rh -1.06 1.93 2.19", "Rh -0.56 -2.45 -1.82", "Rh -2.51 2.04 -0.14", "Rh -1.07 1.95 -2.42", "Rh 1.82 1.89 -2.38", "Rh 1.92 1.96 2.30", "Rh 1.95 -2.40 -1.91", "Rh 3.34 -0.19 1.73", "Rh -0.58 -2.45 2.80", "Rh 3.35 1.98 -0.02"]}, "in_the_perfect_crystal": {"nearest_atoms": "4 Rh at 1.98 Å", "host_atoms_that_moved_over_0.3_bonds": 0, "Lowdin_charge_e": -0.39, "moment_added_to_the_cell_muB": 0.0, "atoms": ["F 0.00 0.00 0.00", "Rh -1.62 0.66 0.92", "Rh 0.00 0.66 -1.87", "Rh 0.00 -1.98 0.00", "Rh 1.62 0.66 0.92", "Rh 0.00 0.55 3.06", "Rh -1.33 -1.64 -2.31", "Rh 0.00 2.73 1.53", "Rh -1.34 -1.64 2.31", "Rh 1.34 -1.64 2.31", "Rh -2.67 -1.64 0.00", "Rh 1.34 -1.64 -2.32", "Rh -2.68 0.55 -1.54", "Rh -1.34 2.73 -0.78", "Rh 1.35 2.73 -0.78", "Rh 2.68 0.55 -1.54", "Rh 2.68 -1.64 0.00"]}}, "run_times": ["PBEsol relaxation of the host alone in the dipole's cell, with a search for lower electronic states, in our DFT code (744 atoms): 226 s on one H200.", "a search of a defect's sites and shapes, with the learned potential PET-MAD, 2 runs (288 to 744 atoms): 200 to 383 s each on 16 vCPUs (AMD EPYC).", "PBEsol relaxation of the defect in the dipole's cell, with a search for lower electronic states, in our DFT code, 3 runs (745 atoms): 214 to 265 s each on one H200.", "PBEsol relaxation of the defect in the dipole's cell, with a search for lower electronic states, in our DFT code (745 atoms): 231 s on one H100.", "PBEsol single point of the host alone in the dipole's cell, on a finer mesh, in our DFT code (744 atoms): 194 s on one H200.", "PBEsol single point of the defect in the dipole's cell, on a finer mesh, in our DFT code (745 atoms): 171 s on one H200.", "r²SCAN single point of the defect in the dipole's cell, with a search for lower electronic states, in our DFT code (745 atoms): 405 s on one H100.", "r²SCAN single point of the host alone in the dipole's cell, with a search for lower electronic states, in our DFT code (744 atoms): 344 s on one H200.", "RPBE single point of the defect in the dipole's cell, with a search for lower electronic states, in our DFT code (745 atoms): 215 s on one H200.", "RPBE single point of the host alone in the dipole's cell, with a search for lower electronic states, in our DFT code (744 atoms): 210 s on one H200.", "PBEsol relaxation of the host alone in the perfect supercell, with a search for lower electronic states, in our DFT code (288 atoms): 783 s on 16 vCPUs (AMD EPYC).", "PBEsol relaxation of the defect in the perfect supercell, with a search for lower electronic states, in our DFT code, 2 runs (289 atoms): 1,299 to 1,433 s each on 16 vCPUs (AMD EPYC).", "PBEsol single point of the host alone in the perfect supercell, on a finer mesh, in our DFT code (288 atoms): 35 s on one H200.", "PBEsol single point of the defect in the perfect supercell, on a finer mesh, in our DFT code (289 atoms): 34 s on one H200.", "r²SCAN single point of the defect in the perfect supercell, with a search for lower electronic states, in our DFT code (289 atoms): 1,529 s on 16 vCPUs (AMD EPYC).", "r²SCAN single point of the host alone in the perfect supercell, with a search for lower electronic states, in our DFT code (288 atoms): 1,391 s on 16 vCPUs (AMD EPYC).", "RPBE single point of the defect in the perfect supercell, with a search for lower electronic states, in our DFT code (289 atoms): 807 s on 16 vCPUs (AMD EPYC).", "RPBE single point of the host alone in the perfect supercell, with a search for lower electronic states, in our DFT code (288 atoms): 789 s on 16 vCPUs (AMD EPYC)."]}